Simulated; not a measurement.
{"series": "Adsorption of the hydrides of C, N, O and F on Si₀.₅Ge₀.₅(100)-(2×1), with one H on each dimer atom, beyond DFT", "what_changes": "the element", "about": "These values are gathered from the members' own records, and the series may have further members that aren't given here. A pair of members is compared in the methods that have both. The methods disagree on it if two put it in opposite orders, each by more than any stated margin, and it's otherwise too close to tell if one is within that margin. Signs are counted likewise. A percentage is null where the mean size is within the margin. Agreement between methods doesn't show that they're right.", "quantities": [{"quantity": "adsorption energy, in eV", "methods_and_checks": ["Plane-wave PAW DFT, with one adsorbate in a periodic slab's cell. A learned potential proposed the poses, r²SCAN+rVV10 relaxed the best, and the other functionals took its lowest structure, which they relaxed again on metals and left as it was elsewhere, so another form may be lower in them. Each value is for the lowest structure found in which the adsorbate stays whole, counted from the clean slab and the free adsorbate, and is negative for binding. A member that reacted in every start, or in effect in its lowest structure, is missing. Reactions weren't searched for and no barrier was calculated, so a member with no remark on a lower product may be only metastable too. Members can also differ in their cell, as each one's coverage shows, and unlike surfaces in their slab's thickness and in how fully they're ended. The methods beyond DFT are single points on r²SCAN+rVV10's structures. The RPA takes the whole slab and PBEsol's orbitals, and rSE adds renormalised single excitations. A CCSD(T)-corrected value is RPA+rSE's on the slab, or failing that r²SCAN+rVV10's, plus CCSD(T)'s difference from it on a capped cluster."], "members": [{"member": "CH4", "note": "0.8 per nm²; no bond to the surface; in r²SCAN+rVV10 its class is unchecked against measurements; in RPA+rSE its class is unchecked against measurements", "RPA+rSE": -0.14, "RPA": -0.11, "r²SCAN+rVV10": -0.13, "rev-vdW-DF2": -0.13, "RPBE-D3": -0.14, "HSE06-D3": -0.18, "ωB97M-V": -0.17}, {"member": "NH3", "note": "0.8 per nm²; no bond to the surface; in r²SCAN+rVV10 its class is unchecked against measurements; in RPA+rSE its class is unchecked against measurements", "RPA+rSE": -0.29, "RPA": -0.19, "r²SCAN+rVV10": -0.27, "rev-vdW-DF2": -0.25, "RPBE-D3": -0.24, "HSE06-D3": -0.28, "ωB97M-V": -0.32}, {"member": "H2O", "note": "0.8 per nm²; no bond to the surface; in r²SCAN+rVV10 its class is unchecked against measurements; in RPA+rSE its class is unchecked against measurements", "RPA+rSE": -0.26, "RPA": -0.16, "r²SCAN+rVV10": -0.26, "rev-vdW-DF2": -0.22, "RPBE-D3": -0.2, "HSE06-D3": -0.24, "ωB97M-V": -0.27}, {"member": "HF", "note": "0.8 per nm²; no bond to the surface; in r²SCAN+rVV10 its class is unchecked against measurements; in RPA+rSE its class is unchecked against measurements; a value beyond DFT has a doubt", "RPA+rSE": -0.21, "RPA": -0.11, "r²SCAN+rVV10": -0.24, "rev-vdW-DF2": -0.2, "RPBE-D3": -0.16, "HSE06-D3": -0.19, "ωB97M-V": -0.21}], "agreement": {"margin": 0.05, "all methods": {"on_each_member's_sign": {"agree": 4, "disagree": 0}, "on_each_pair's_order": {"agree": 1, "disagree": 0, "too_close_to_tell": 5}}, "RPA against RPA+rSE": {"on_each_member's_sign": {"agree": 4, "disagree": 0}, "on_each_pair's_order": {"agree": 2, "disagree": 0, "too_close_to_tell": 4}, "mean_difference": 0.0825, "mean_absolute_difference_as_percent_of_the_mean_size": 36.7, "mean_absolute_difference_in_changes_between_members_as_percent_of_their_mean_size": 42.0}, "r²SCAN+rVV10 against RPA+rSE": {"on_each_member's_sign": {"agree": 4, "disagree": 0}, "on_each_pair's_order": {"agree": 3, "disagree": 0, "too_close_to_tell": 3}, "mean_difference": 0.0, "mean_absolute_difference_as_percent_of_the_mean_size": 6.7, "mean_absolute_difference_in_changes_between_members_as_percent_of_their_mean_size": 32.0}, "rev-vdW-DF2 against RPA+rSE": {"on_each_member's_sign": {"agree": 4, "disagree": 0}, "on_each_pair's_order": {"agree": 3, "disagree": 0, "too_close_to_tell": 3}, "mean_difference": 0.025, "mean_absolute_difference_as_percent_of_the_mean_size": 11.1, "mean_absolute_difference_in_changes_between_members_as_percent_of_their_mean_size": 24.0}, "RPBE-D3 against RPA+rSE": {"on_each_member's_sign": {"agree": 4, "disagree": 0}, "on_each_pair's_order": {"agree": 3, "disagree": 0, "too_close_to_tell": 3}, "mean_difference": 0.04, "mean_absolute_difference_as_percent_of_the_mean_size": 17.8, "mean_absolute_difference_in_changes_between_members_as_percent_of_their_mean_size": 36.0}, "HSE06-D3 against RPA+rSE": {"on_each_member's_sign": {"agree": 4, "disagree": 0}, "on_each_pair's_order": {"agree": 3, "disagree": 0, "too_close_to_tell": 3}, "mean_difference": 0.0025, "mean_absolute_difference_as_percent_of_the_mean_size": 10.0, "mean_absolute_difference_in_changes_between_members_as_percent_of_their_mean_size": 38.0}, "ωB97M-V against RPA+rSE": {"on_each_member's_sign": {"agree": 4, "disagree": 0}, "on_each_pair's_order": {"agree": 3, "disagree": 0, "too_close_to_tell": 3}, "mean_difference": -0.0175, "mean_absolute_difference_as_percent_of_the_mean_size": 7.8, "mean_absolute_difference_in_changes_between_members_as_percent_of_their_mean_size": 22.0}}}]}